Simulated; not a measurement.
{"property": "local vibrational modes of a defect", "host": "hafnon, HfSiO₄", "formula": "HfSiO4", "defect": "P on a site of Si paired with Ti on a site of Hf", "symbol": "P_Si–Ti_Hf", "charge": "-1", "space_group_of_the_host": "I4_1/amd", "series": ["Local modes of P on a site of Si paired with another defect, in hafnon, HfSiO₄", "Local modes of P_Si–Ti_Hf in hafnon, HfSiO₄, by charge", "Local modes of P_Si–Ti_Hf(-1) across hosts"], "method": "Every value is calculated by DFT, and not measured, in the plane-wave PAW program VASP 6.6.1, and is in the meta-GGA r²SCAN unless it's under another method's name. The cell has 96 sites, on the lattice of r²SCAN in our DFT code, with one mean-value k-point, a cutoff of 500 eV and the PAW files Hf_sv_GW, O_GW_new, P_GW, Si and Ti_sv_GW. Its charge has a uniform background, and its forces no correction for that. Each run began with a rough one in PBEsol, from neutral atoms, whose mismatch in charge can set off a BRMIX warning there. The form and spin that it starts from were the lowest at this charge in HSE06, in a search of many sites, shapes and spins in our DFT code, on an earlier build, in which this charge is stable for some Fermi levels. That leaves out states whose carrier spreads into the host's bands. Such a search misses a lower form in about 4% of cases. r²SCAN relaxed that start, and moved the light atom (P#1) by ±0.02 Å along three axes. The other force constants began as the perfect supercell's in r²SCAN, with guessed springs for new bonds. Those that a local mode needs were then calculated, by further moves along it, until at least 95% of it lay along calculated moves. That analysis is by our own code. To compare methods, the screened hybrid HSE06 and the GGAs PBEsol and RPBE were each set to relax the defect in that cell, and to move it there along the highest of those modes, up to three (only the highest of a degenerate set), allowing for a small change in their shape. All keep that one lattice. Each method's own would change its values. There is no dispersion term, spin–orbit coupling, temperature or zero-point expansion of the lattice.", "lab_check": "For modes of heavier atoms, r²SCAN passed a check against 45 measured lines in semiconductors, with none in an oxide. It found no mode for one. Its harmonic values of the rest were 2.0% off on average and 9% at worst, and its changes between defects in one host were 8% off, with the right sign in 269 of the 270 that were over 3%. HSE06 was about 2% off, and PBEsol and RPBE 3 to 4% too low. Over both H and heavier atoms, 45 isotope shifts were 4.6% off. Most of the measured lines were read in abstracts, reviews and tables, and no mode in a gap of the host's bands was among them.", "known_error": "In 95 defects in oxides, nitrides and other crystals with wide gaps, a cell of about twice this size changed local modes by 0.5% on average and 2.6% at most, but for one that relaxed otherwise. A 2×2×2 k-mesh changed those of about 120 defects by 0.2% on average and 3% at most. Harder PAW files at 950 eV changed 115 defects' modes by 0.5% on average and 7% at most. Moving every atom changed three defects' by at most 0.2%. A mode near a band's edge can count as local in one cell and not in another, and one can be missed if it's weakly localised, above all in a gap, or if it lies mostly on a displaced neighbour. Under 1,000 cm⁻¹ HSE06's values, which come from its forces, are now and then rough. ", "definitions": "A local mode here lies outside the perfect crystal's phonon bands (over 1% above their top, or in a gap and 2.5% clear of them), and has at least 30% of its kinetic energy on the light atoms and their neighbours. The defect's other atoms may have modes of their own, which are given apart, and only where they were calculated and lie over 2% above the bands. The point group is that of the atoms within about 3 Å of the defect, to 0.05 Å. Modes that it makes degenerate are given as one, at their mean, since the cell's shape and its k-points can split them, and can lower the point group too. Wavenumbers are harmonic unless they're called anharmonic, and are for each element's commonest isotope. Whether a mode shows in infrared absorption or Raman scattering isn't calculated. A light atom's force constants and own wavenumbers are with every other atom held, along its three principal axes, and aren't lines of a spectrum. Its quartiles are those of the wavenumbers among which its kinetic energy along that axis is shared once all atoms move. Inside the host's bands these are rough, since they rest mostly on the perfect crystal's force constants, and are no sharp lines. A small v is a vacancy.", "notes": ["In the search this charge was stable over less than 0.15 eV of Fermi levels in HSE06 and not stable in r²SCAN, so it may not occur in equilibrium.", "In the run with a net spin of 0 μB the energy stopped changing before the density was self-consistent, so that energy is rough."], "structure_in_r²SCAN": {"shape": "One P lies on a 4-fold site of Si, with 4 O at 1.51 to 1.56 Å. One Ti lies on an 8-fold site of Hf, with 8 O at 2.11 to 2.72 Å. Those two atoms are 3.16 Å apart.", "point_group": "Cs", "atoms_Å": {"P#1": "0.000 0.000 0.000", "O#2": "1.271 0.000 -0.806", "O#3": "-1.174 0.000 -0.968", "O#4": "-0.050 1.177 1.022", "O#5": "-0.050 -1.177 1.023", "Ti#6": "-0.088 0.000 -3.161"}, "largest_force_left_eV/Å": 0.007}, "electrons_in_r²SCAN": {"net_spin_μB": 2, "moments_in_the_atoms'_spheres_μB": {"Ti#6": 1.5}, "least_gap_within_one_spin_at_the_k_point_eV": 0.37, "energies_of_other_net_spins_above_it_unrelaxed_eV": {"0 μB, with every electron paired (opposed spins weren't tried, and may lie lower)": 1.43, "4 μB": 5.83}}, "top_of_the_host's_phonon_bands_in_r²SCAN": "1117 cm⁻¹, from the force constants of a perfect cell of 180 sites. Those lack the long-range field of the longest longitudinal optical waves, which may lie higher, or in a gap. Without that field a gap among the optical bands can also close, and a mode in it then isn't listed.", "local_modes": [{"r²SCAN_wavenumber_cm⁻¹": 1160, "degeneracy": 1, "lies": "4% above the host's phonon bands, but so near them that the longest longitudinal optical waves, which the cell lacks, may reach it", "motion": "It mainly stretches O#2–P#1.", "shares_of_its_kinetic_energy": {"O#2": 0.55, "P#1": 0.3}, "moves_for_a_longest_of_1": {"P#1": "-0.46 0.00 0.27", "O#2": "0.87 0.00 -0.49", "O#3": "0.07 0.00 0.05", "O#4": "0.02 -0.06 -0.05", "O#5": "0.02 0.06 -0.05"}, "changes_of_bonds_with_those_moves": {"P#1–O#2": 1.53, "P#1–O#3": -0.27, "P#1–O#4": -0.27, "P#1–O#5": -0.27}, "direction_of_P#1's_move": "59° from the c axis", "isotopes_in_r²SCAN": [{"change": "¹⁸O in place of ¹⁶O at O#2", "wavenumber_cm⁻¹": 1130, "shift_cm⁻¹": -30.2}], "by_method_cm⁻¹": {"r²SCAN": 1160, "HSE06": 1172, "PBEsol": 1126, "RPBE": 1141}, "methods'_range_as_%_of_their_mean": 4.0}], "light_atoms_in_r²SCAN": [{"atom": "P#1", "neighbours_Å": {"O#2": 1.506, "O#3": 1.522, "O#4": 1.56, "O#5": 1.56}, "principal_axes": [{"axis": "-0.76 0.00 0.65", "force_constant_eV/Å²": 70.9, "own_wavenumber_cm⁻¹": 789, "quartiles_cm⁻¹": [330, 650, 1160]}, {"axis": "0.65 0.00 0.76", "force_constant_eV/Å²": 67.6, "own_wavenumber_cm⁻¹": 770, "quartiles_cm⁻¹": [340, 650, 1080]}, {"axis": "0.00 -1.00 0.00", "force_constant_eV/Å²": 50.4, "own_wavenumber_cm⁻¹": 665, "quartiles_cm⁻¹": [340, 550, 950]}]}], "bonds_by_method_Å": {"mean from P#1 to O#2, O#3, O#4 and O#5": {"r²SCAN": 1.537, "HSE06": 1.535, "PBEsol": 1.547, "RPBE": 1.547}}, "host_crystal": {"primitive_cell_Å": ["3.2906 3.2906 2.9854", "-3.2906 -3.2906 2.9854", "3.2906 -3.2906 -2.9854"], "supercell_matrices": {"96 sites": [[-2, 0, 0], [0, 0, -2], [-2, -2, -2]]}}, "run_times": ["r²SCAN relaxation, force constants and local modes, in VASP, in the small cell (96 atoms): 8,708 s on 16 vCPUs (AMD EPYC).", "HSE06 relaxation and displacements, in VASP, in the small cell (96 atoms): 12,964 s on 32 vCPUs (AMD EPYC).", "PBEsol relaxation and displacements, in VASP, in the small cell (96 atoms): 1,958 s on 16 vCPUs (AMD EPYC).", "RPBE relaxation and displacements, in VASP, in the small cell (96 atoms): 2,083 s on 16 vCPUs (AMD EPYC).", "r²SCAN single point at another spin, in VASP, in the small cell (96 atoms): 421 s on 16 vCPUs (AMD EPYC).", "r²SCAN single point at another spin, in VASP, in the small cell, begun again by direct minimisation as density mixing had failed (96 atoms): 3,189 s on 16 vCPUs (AMD EPYC)."]}